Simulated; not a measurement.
{"series": "Single impacts of Kr at 25 eV on fluorinated monoclinic HfO₂(-111), with 18.3 F per nm², along the normal", "what_changes": "the aim", "about": "These values are gathered from the members' own records, and the series may have further members that aren't given here. A pair of members is compared in the methods that have both. The methods disagree on it if two put it in opposite orders, each by more than any stated margin, and it's otherwise too close to tell if one is within that margin. Signs are counted likewise. A percentage is null where the mean size is within the margin. Agreement between methods doesn't show that they're right.", "quantities": [{"quantity": "the share of its energy that the projectile takes away, in %", "methods_and_checks": ["Each value is from one trajectory of a neutral atom into a slab at rest, by Born–Oppenheimer dynamics in VASP in the functional that is named. It hasn't been checked against measurements. The periodic cells are small, which can change what leaves and the damage. Such cells were tested against much larger ones with Ar, on a learned potential. Where either cell lost an atom off its top, both lost as many in about 70%. The counts of broken bonds differed by 28% of their mean. Bonds are judged by distance."], "members": [{"member": "a point 0.1 Å from the highest Hf atom", "note": "In r²SCAN: The Kr is reflected, and keeps 2.23 eV (8.9% of its energy). Nothing else leaves within 297 fs. Once relaxed, atoms of the slab that have moved by over 1 Å: 3 F (the deepest began 0.7 Å beneath the host's top), of which 1 took a like atom's place. The furthest move is 2.69 Å. Bonds between its remaining atoms that are broken: 5 Hf–F and 1 Hf–O. New ones: 4 Hf–F and 1 Hf–O (2.18 to 2.46 Å).", "r²SCAN": 8.9}, {"member": "point 1 of an evenly scattered sequence", "note": "In r²SCAN: The Kr is reflected, and keeps 3.39 eV (13.6% of its energy). Nothing else leaves within 317 fs. Once relaxed, atoms of the slab that have moved by over 1 Å: none. The furthest move is 0.66 Å. Bonds between its remaining atoms that are broken: 1 Hf–F. New ones: none. That is only a rearrangement, within 0.2 eV of the untouched slab's energy. Its own record lists a doubt.", "r²SCAN": 13.6}]}, {"quantity": "the projectile's greatest depth beneath the host's highest atom, in Å", "methods_and_checks": ["Each value is from one trajectory of a neutral atom into a slab at rest, by Born–Oppenheimer dynamics in VASP in the functional that is named. It hasn't been checked against measurements."], "members": [{"member": "a point 0.1 Å from the highest Hf atom", "r²SCAN": -1.64}, {"member": "point 1 of an evenly scattered sequence", "note": "Its own record lists a doubt.", "r²SCAN": -0.52}]}, {"quantity": "the greatest kinetic energy of any of the slab's atoms, in eV", "methods_and_checks": ["Each value is from one trajectory of a neutral atom into a slab at rest, by Born–Oppenheimer dynamics in VASP in the functional that is named. It hasn't been checked against measurements."], "members": [{"member": "a point 0.1 Å from the highest Hf atom", "r²SCAN": 10.07}, {"member": "point 1 of an evenly scattered sequence", "note": "Its own record lists a doubt.", "r²SCAN": 3.73}]}, {"quantity": "the potential energy at the step with the greatest force on the projectile, in eV", "methods_and_checks": ["Single points in VASP on structures from one r²SCAN trajectory for each member, counted from the slab at rest and the projectile far away. All the methods share those structures, and what an impact leaves is partly chance, so their agreement doesn't make a jump between members a trend. No such energy has been checked against a measurement."], "members": [{"member": "a point 0.1 Å from the highest Hf atom", "r²SCAN": 6.6, "r²SCAN+rVV10": 6.46, "PBEsol": 6.28, "RPBE": 7.07, "HSE06": 6.54}, {"member": "point 1 of an evenly scattered sequence", "note": "Its own record lists a doubt.", "r²SCAN": 11.84, "r²SCAN+rVV10": 11.52, "PBEsol": 11.0, "RPBE": 12.86}], "agreement": {"margin": 0.2, "all methods": {"on_each_member's_sign": {"agree": 2, "disagree": 0}, "on_each_pair's_order": {"agree": 1, "disagree": 0}}, "r²SCAN+rVV10 against r²SCAN": {"on_each_member's_sign": {"agree": 2, "disagree": 0}, "on_each_pair's_order": {"agree": 1, "disagree": 0}, "mean_difference": -0.23, "mean_absolute_difference_as_percent_of_the_mean_size": 2.5, "mean_absolute_difference_in_changes_between_members_as_percent_of_their_mean_size": 3.4}, "PBEsol against r²SCAN": {"on_each_member's_sign": {"agree": 2, "disagree": 0}, "on_each_pair's_order": {"agree": 1, "disagree": 0}, "mean_difference": -0.58, "mean_absolute_difference_as_percent_of_the_mean_size": 6.3, "mean_absolute_difference_in_changes_between_members_as_percent_of_their_mean_size": 9.9}, "RPBE against r²SCAN": {"on_each_member's_sign": {"agree": 2, "disagree": 0}, "on_each_pair's_order": {"agree": 1, "disagree": 0}, "mean_difference": 0.745, "mean_absolute_difference_as_percent_of_the_mean_size": 8.1, "mean_absolute_difference_in_changes_between_members_as_percent_of_their_mean_size": 10.5}}}, {"quantity": "the lasting energy of the relaxed slab and of all that left it, in eV", "methods_and_checks": ["Single points in VASP on structures from one r²SCAN trajectory for each member, counted from the slab at rest and the projectile far away. All the methods share those structures, and what an impact leaves is partly chance, so their agreement doesn't make a jump between members a trend. No such energy has been checked against a measurement. The periodic cells are small, which can change what leaves and the damage. Such cells were tested against much larger ones with Ar, on a learned potential. Where either cell lost an atom off its top, both lost as many in about 70%. The counts of broken bonds differed by 28% of their mean. Bonds are judged by distance."], "members": [{"member": "a point 0.1 Å from the highest Hf atom", "r²SCAN": 1.25, "r²SCAN+rVV10": 1.25, "PBEsol": 1.21, "RPBE": 1.26}, {"member": "point 1 of an evenly scattered sequence", "note": "Its own record lists a doubt.", "r²SCAN": 0.0, "r²SCAN+rVV10": 0.04, "PBEsol": 0.02, "RPBE": -0.21}], "agreement": {"margin": 0.3, "all methods": {"on_each_member's_sign": {"agree": 1, "disagree": 0, "too_close_to_tell": 1}, "on_each_pair's_order": {"agree": 1, "disagree": 0}}, "r²SCAN+rVV10 against r²SCAN": {"on_each_member's_sign": {"agree": 1, "disagree": 0, "too_close_to_tell": 1}, "on_each_pair's_order": {"agree": 1, "disagree": 0}, "mean_difference": 0.02, "mean_absolute_difference_as_percent_of_the_mean_size": 3.2, "mean_absolute_difference_in_changes_between_members_as_percent_of_their_mean_size": 3.2}, "PBEsol against r²SCAN": {"on_each_member's_sign": {"agree": 1, "disagree": 0, "too_close_to_tell": 1}, "on_each_pair's_order": {"agree": 1, "disagree": 0}, "mean_difference": -0.01, "mean_absolute_difference_as_percent_of_the_mean_size": 4.8, "mean_absolute_difference_in_changes_between_members_as_percent_of_their_mean_size": 4.8}, "RPBE against r²SCAN": {"on_each_member's_sign": {"agree": 1, "disagree": 0, "too_close_to_tell": 1}, "on_each_pair's_order": {"agree": 1, "disagree": 0}, "mean_difference": -0.1, "mean_absolute_difference_as_percent_of_the_mean_size": 17.6, "mean_absolute_difference_in_changes_between_members_as_percent_of_their_mean_size": 17.6}}}]}